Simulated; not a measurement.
{"material": "Fd-3m ZrMo₂(110) on R-3m RbHoSe₂(10-14)", "family": "metals on semiconductors and insulators", "design": {"substrate": "RbHoSe2", "film": "ZrMo2", "fit": 1}, "method": "One abrupt interface between two stoichiometric slabs in vacuum, at 0 K, with the film strained to the substrate. Each crystal was relaxed beforehand in r²SCAN+rVV10 in VASP. The learned potential PET-MAD ranked its faces and endings, and with D3 chose the arrangement, and but for a ferromagnet set the film's thinning and inner displacements and each slab's far face, which DFT holds as they are. r²SCAN+rVV10 in our DFT code (PAW, 480 eV, dipole correction) relaxed up to 6 Å on each side of the interface, and the same atoms of each slab alone, for up to three pairs of endings. The values are those of the pair with the highest work of separation less what its two cuts cost in the potential. Band edges are those of the unstrained bulk crystals in HSE06, plus any spin–orbit shift from r²SCAN in VASP, lined up by the atoms' potentials in each slab's middle, and followed to the interface along any field there.", "check_against_measurements": {"summary": "The barriers were compared with published measurements on 249 pairs, whatever face was measured and with a pair's two barriers related by its measured gap, and were 0.45 eV off for electrons and 0.53 for holes (root mean square), with the largest misses on wide gaps. Their differences between two substrates under one metal beat predicting none, though for electrons only narrowly without the gaps of over 5 eV, but those between two metals on one substrate didn't: they were 0.44 eV off against 0.38, though 70% of those measured at 0.2 eV or more had the right sign. The works were compared with those of 62 pairs, mostly from liquid drops on ceramics or glass and then raised by 28% (the median by which the solid metals' calculated surface energies exceed their liquids' measured surface tensions), and were 0.76 J/m² too high on average, most of all on nitrides, SiC and diamond, and their differences were worse than predicting none (1.04 against 0.54 J/m²). The dipole is unchecked. Where two metals' barriers were calculated to differ by 0.65 eV or more, the measured difference was typically a third of that, so a ranking of metals is the calculation's, and may not hold in real contacts. The 25 electron barriers that were calculated at 0.6 eV or less, with 1.5 eV or more for holes, were 0.5 eV too low on average. About a fifth of the library was added after this comparison: most of its magnets, ordered alloys and semimetals, every crystal of over 24 atoms, and those with Pr, Nd or a noble gas. Eleven electron barriers with those metals, seven of them Cr's, were then 0.77 eV off, or 0.43 without Cr on BN, which was 2.2 eV too low. Three more were stopped unfinished.", "properties": {"electron barrier": {"bar": "missed, with an error in a change of substrate of 0.63 eV, against a bar of 0.40 and 1.31 for predicting no change", "least_change_taken_as_resolved": "0.65 eV"}, "hole barrier": {"bar": "missed, with an error in a change of substrate of 0.80 eV, against a bar of 0.40 and 1.71 for predicting no change", "least_change_taken_as_resolved": "0.8 eV"}}, "failed": {"a barrier's change between two metals on one substrate": "an error of 0.44 eV, against a bar of 0.40 and 0.38 for predicting no change", "work of separation": "an error in a change of 1.04 J/m², against a bar of 0.45 and 0.54 for predicting no change"}}, "known_limit": "Against measurements of liquid metals on crystals with a gap, this method's works of separation did worse than predicting no change. They are those of ideal, clean faces, and can be many times the measured ones, above all on diamond, SiC and nitrides. Where our DFT code holds a lanthanide's 4f shell in the core, it uses pslibrary's PAW files with an added f projector. That projector was set by agreement with VASP, so a repeat in VASP isn't wholly independent. Where a line on other endings gives only their values, their warnings weren't printed. Such an ending may have a field, charge in its bands, next to no gap or rearranged atoms, as about half of those in a test of junctions did.", "warnings": ["The 4f electrons of Ho are held in the core, as for a trivalent atom.", "Nothing tests whether the two crystals would react, or whether this interface could be grown. Other faces, endings or oxygen contents can give very different values."], "substrate": {"formula": "RbHoSe2", "space_group": "R-3m", "lattice_lengths_A": [4.176, 4.176, 23.696], "face": "(10-14)", "cells_in_the_ending": 1, "outer_planes_before_relaxing": "RbHoSe, Se at 0.4 Å", "hse06_gap_eV": 2.56, "spin_orbit_coupling_included": true, "bare_ionisation_energy_eV": 4.82, "bare_electron_affinity_eV": 2.26}, "film": {"formula": "ZrMo2", "space_group": "Fd-3m", "lattice_lengths_A": [7.587, 7.587, 7.587], "face": "(110)", "cells_in_the_ending": 1, "outer_planes_before_relaxing": "Zr₂Mo₂, Mo₂ at 1.3 Å, Zr₂Mo₂ at 2.7 Å", "bare_work_function_eV": 4.03}, "fit": "3 cells of ZrMo₂(110) on 3 of RbHoSe₂(10-14), with [1-1-2] along [20-2-1], in 115.9 Å² and 162 atoms; the film is strained by −0.4% and −4.7% in the plane and +2.3% along its normal", "values": {"electron_barrier_eV": 0.51, "hole_barrier_eV": 2.05, "work_of_separation_J_per_m2": 1.45, "shortest_distance_across_A": 2.67, "interface_dipole_eV": 1.27}, "standard_errors": {"work_of_separation_J_per_m2": 0.02, "electron_barrier_eV": 0.08, "hole_barrier_eV": 0.08, "interface_dipole_eV": 0.19, "shortest_distance_across_A": 0.08}, "definitions": {"electron_barrier_eV": "The substrate's conduction edge less the Fermi level.", "hole_barrier_eV": "The Fermi level less the substrate's valence edge.", "work_of_separation_J_per_m2": "The energy to part the interface into two relaxed slabs, with the film still strained.", "shortest_distance_across_A": "The shortest distance between an atom of the substrate and one of the film.", "interface_dipole_eV": "How far joining raises the film's levels against the substrate's, from where a common vacuum level puts them.", "standard_errors": "Rough allowances for tied endings, a field in a slab or charge in r²SCAN's bands. They aren't statistical, and leave out the method's own error."}, "search": ["the learned potential PET-MAD, with D3's dispersion, relaxed 32 placings of 3 pairs of endings, and has a work of separation of 1.57 J/m² for this one", "RbHoSe₂ ends, before relaxing and in one cell of its face, in RbHoSe, Se at 0.4 Å", "ZrMo₂ ends, before relaxing and in one cell of its face, in Zr₂Mo₂, Mo₂ at 1.3 Å, Zr₂Mo₂ at 2.7 Å", "the potential has no spin, and was given Y in place of Ho"], "other_endings": ["in the same DFT with ZrMo₂ ending in Mo₂, Zr₂Mo₂ at 1.3 Å, Mo₂ at 2.7 Å, which ranks 0.04 J/m² behind: electron barrier 0.67 eV, hole barrier 1.89 eV, dipole +0.89 eV and work of separation 1.41 J/m²", "in the same DFT with ZrMo₂ ending in Mo, Zr₂Mo₂ at 1.3 Å, Mo₂ at 2.7 Å, which ranks 0.20 J/m² behind: electron barrier 0.40 eV, hole barrier 2.16 eV, dipole +1.44 eV and work of separation 1.23 J/m²", "another pair of endings ties with the first, in this ranking or in the potential's alone, so its values could have come first"], "bonding": "shortest distance across 2.67 Å (Mo–Se, the film's atom first); contacts within 1.17 times their covalent radii and 0.7 Å of both atoms' shortest: Mo–Se 4.3 per nm² at 2.67–2.87 Å, Zr–Se 5.2 per nm² at 2.73–2.98 Å, Mo–Ho 4.3 per nm² at 2.90–3.64 Å, Mo–Rb 1.7 per nm² at 3.24–4.10 Å, Zr–Ho 1.7 per nm² at 3.33–3.41 Å, Zr–Rb 0.9 per nm² at 3.57 Å", "structure": {"cell_A": [[0.0, 9.254, 0.0], [-12.529, 0.0, 0.0], [0.0, 0.0, 44.8]], "symbols": "Se Rb Ho Se Se Rb Ho Se Se Rb Ho Se Se Rb Ho Se Se Rb Ho Se Se Rb Ho Se Se Rb Ho Se Se Rb Ho Se Se Rb Ho Se Se Rb Ho Se Se Rb Ho Se Se Rb Ho Se Se Rb Ho Se Se Rb Ho Se Se Rb Ho Se Se Rb Ho Se Se Rb Ho Se Se Rb Ho Se Mo Mo Zr Zr Mo Mo Mo Mo Zr Zr Mo Mo Mo Mo Zr Zr Mo Mo Mo Mo Zr Zr Mo Mo Mo Mo Zr Zr Mo Mo Mo Mo Zr Zr Mo Mo Mo Mo Zr Zr Mo Mo Mo Mo Zr Zr Mo Mo Mo Mo Zr Zr Mo Mo Mo Mo Zr Zr Mo Mo Mo Mo Zr Zr Mo Mo Mo Mo Zr Zr Mo Mo Mo Mo Zr Zr Mo Mo Mo Mo Zr Zr Mo Mo Mo Mo Zr Zr Mo Mo", "substrate_atoms": 72, "positions_from_the_learned_potential_A": [[-4.17, 2.47, 7.16], [-6.26, 8.98, 7.15], [-6.27, 4.28, 7.65], [-8.35, 6.29, 7.61], [-6.27, 4.35, 10.41], [-8.35, 1.65, 10.48], [-8.35, 6.36, 10.5], [-6.27, 8.29, 10.7], [-4.18, 6.27, 13.41], [-6.26, 3.6, 13.63], [-6.26, 8.23, 13.63], [-8.35, 0.93, 13.85], [-6.26, 8.16, 16.49], [-8.35, 5.49, 16.71], [-8.35, 0.86, 16.71], [-6.26, 2.81, 16.93], [-4.18, 0.78, 19.58], [-6.24, 7.34, 19.84], [-6.24, 2.75, 19.8], [-8.34, 4.71, 20.1], [-6.22, 2.54, 22.74], [-8.34, 9.1, 22.63], [-4.16, 4.51, 23.19], [-6.16, 6.62, 23.45], [-12.53, 2.47, 7.16], [-2.08, 8.98, 7.15], [-2.09, 4.28, 7.65], [-4.18, 6.29, 7.61], [-2.09, 4.35, 10.41], [-4.18, 1.65, 10.48], [-4.18, 6.36, 10.5], [-2.09, 8.29, 10.7], [-0.0, 6.27, 13.41], [-2.09, 3.6, 13.63], [-2.09, 8.23, 13.63], [-4.18, 0.93, 13.85], [-2.09, 8.16, 16.49], [-4.18, 5.49, 16.71], [-4.18, 0.86, 16.71], [-2.09, 2.81, 16.93], [-0.01, 0.79, 19.58], [-2.09, 7.35, 19.85], [-2.11, 2.76, 19.81], [-4.18, 4.71, 20.18], [-2.14, 2.53, 22.69], [-4.18, 9.23, 22.72], [-12.52, 4.51, 23.06], [-2.19, 6.63, 23.44], [-8.35, 2.47, 7.16], [-10.44, 8.98, 7.15], [-10.44, 4.28, 7.65], [-0.0, 6.29, 7.61], [-10.44, 4.35, 10.41], [-12.53, 1.65, 10.48], [-0.0, 6.36, 10.5], [-10.44, 8.29, 10.7], [-8.35, 6.27, 13.41], [-10.44, 3.6, 13.63], [-10.44, 8.23, 13.63], [-12.53, 0.93, 13.85], [-10.44, 8.16, 16.49], [-12.53, 5.49, 16.71], [-12.53, 0.86, 16.71], [-10.44, 2.81, 16.93], [-8.34, 0.79, 19.56], [-10.46, 7.34, 19.83], [-10.45, 2.75, 19.79], [-0.02, 4.7, 20.11], [-10.44, 2.49, 22.64], [-0.01, 0.05, 22.71], [-8.38, 4.34, 22.95], [-10.43, 6.54, 23.27], [-12.48, 6.04, 37.64], [-8.37, 7.53, 37.65], [-10.95, 8.33, 36.45], [-9.9, 5.25, 36.45], [-12.51, 3.7, 36.52], [-2.07, 5.24, 36.52], [-8.35, 7.55, 35.12], [-12.5, 6.03, 35.12], [-10.95, 3.71, 33.77], [-1.55, 3.7, 33.78], [-12.51, 8.33, 33.76], [-10.43, 6.79, 33.75], [-12.52, 6.02, 32.4], [-8.34, 7.56, 32.4], [-10.95, 8.33, 31.03], [-9.91, 5.24, 31.03], [-12.52, 3.7, 31.03], [-2.08, 5.24, 31.03], [-8.34, 7.56, 29.68], [-12.52, 6.03, 29.68], [-10.94, 3.68, 28.35], [-1.58, 3.69, 28.35], [-12.52, 8.36, 28.29], [-10.43, 6.8, 28.33], [-12.5, 6.04, 26.96], [-8.34, 7.58, 26.98], [-10.82, 8.31, 25.67], [-9.95, 5.29, 25.73], [-12.47, 3.64, 25.9], [-1.96, 5.23, 25.67], [-4.12, 9.12, 37.64], [-0.02, 1.36, 37.65], [-2.6, 2.16, 36.45], [-1.54, 8.33, 36.45], [-4.16, 6.79, 36.52], [-6.25, 8.33, 36.52], [-12.53, 1.38, 35.12], [-4.15, 9.11, 35.12], [-2.6, 6.79, 33.77], [-5.73, 6.79, 33.78], [-4.16, 2.16, 33.76], [-2.07, 0.62, 33.75], [-4.17, 9.1, 32.4], [-12.52, 1.39, 32.4], [-2.6, 2.16, 31.03], [-1.56, 8.33, 31.03], [-4.16, 6.79, 31.03], [-6.25, 8.33, 31.03], [-0.01, 1.38, 29.66], [-4.16, 9.1, 29.65], [-2.61, 6.76, 28.29], [-5.72, 6.81, 28.29], [-4.16, 2.15, 28.21], [-2.12, 0.6, 28.25], [-4.18, 9.08, 26.81], [-12.49, 1.33, 26.84], [-2.49, 2.21, 25.54], [-1.55, 8.24, 25.7], [-4.18, 6.81, 25.48], [-6.38, 8.33, 25.64], [-8.3, 2.95, 37.64], [-4.2, 4.44, 37.65], [-6.78, 5.24, 36.45], [-5.72, 2.16, 36.45], [-8.34, 0.62, 36.52], [-10.43, 2.16, 36.52], [-4.18, 4.46, 35.12], [-8.32, 2.94, 35.12], [-6.77, 0.62, 33.77], [-9.91, 0.62, 33.78], [-8.34, 5.24, 33.76], [-6.25, 3.7, 33.75], [-8.34, 2.93, 32.4], [-4.16, 4.47, 32.4], [-6.77, 5.25, 31.03], [-5.73, 2.16, 31.03], [-8.34, 0.62, 31.03], [-10.43, 2.16, 31.03], [-4.17, 4.47, 29.64], [-8.32, 2.93, 29.68], [-6.75, 0.63, 28.31], [-9.91, 0.66, 28.3], [-8.33, 5.21, 28.34], [-6.21, 3.7, 28.28], [-8.35, 2.98, 26.88], [-4.14, 4.48, 26.77], [-6.8, 5.31, 25.78], [-5.8, 2.19, 25.55], [-8.37, 0.78, 25.8], [-10.43, 2.27, 25.36]], "relaxed_positions_A": [[-4.17, 2.47, 7.16], [-6.26, 8.98, 7.15], [-6.27, 4.28, 7.65], [-8.35, 6.29, 7.61], [-6.27, 4.35, 10.41], [-8.35, 1.65, 10.48], [-8.35, 6.36, 10.5], [-6.27, 8.29, 10.7], [-4.18, 6.27, 13.41], [-6.26, 3.6, 13.63], [-6.26, 8.23, 13.63], [-8.35, 0.93, 13.85], [-6.26, 8.16, 16.49], [-8.35, 5.49, 16.71], [-8.35, 0.86, 16.71], [-6.26, 2.81, 16.93], [-4.18, 0.8, 19.54], [-6.25, 7.35, 19.84], [-6.23, 2.76, 19.8], [-8.34, 4.68, 20.08], [-6.22, 2.62, 22.73], [-8.31, 9.12, 22.6], [-4.1, 4.51, 23.13], [-6.14, 6.59, 23.44], [-12.53, 2.47, 7.16], [-2.08, 8.98, 7.15], [-2.09, 4.28, 7.65], [-4.18, 6.29, 7.61], [-2.09, 4.35, 10.41], [-4.18, 1.65, 10.48], [-4.18, 6.36, 10.5], [-2.09, 8.29, 10.7], [0.0, 6.27, 13.41], [-2.09, 3.6, 13.63], [-2.09, 8.23, 13.63], [-4.18, 0.93, 13.85], [-2.09, 8.16, 16.49], [-4.18, 5.49, 16.71], [-4.18, 0.86, 16.71], [-2.09, 2.81, 16.93], [-0.01, 0.8, 19.53], [-2.09, 7.36, 19.85], [-2.1, 2.77, 19.81], [-4.17, 4.71, 20.15], [-2.13, 2.51, 22.65], [-4.22, 9.23, 22.68], [-12.53, 4.51, 23.03], [-2.16, 6.66, 23.37], [-8.35, 2.47, 7.16], [-10.44, 8.98, 7.15], [-10.44, 4.28, 7.65], [-0.0, 6.29, 7.61], [-10.44, 4.35, 10.41], [-12.53, 1.65, 10.48], [-0.0, 6.36, 10.5], [-10.44, 8.29, 10.7], [-8.35, 6.27, 13.41], [-10.44, 3.6, 13.63], [-10.44, 8.23, 13.63], [-12.53, 0.93, 13.85], [-10.44, 8.16, 16.49], [-12.53, 5.49, 16.71], [-12.53, 0.86, 16.71], [-10.44, 2.81, 16.93], [-8.33, 0.81, 19.53], [-10.44, 7.35, 19.83], [-10.46, 2.74, 19.78], [-0.01, 4.69, 20.1], [-10.45, 2.49, 22.61], [0.01, 0.02, 22.63], [-8.42, 4.35, 22.88], [-10.4, 6.52, 23.24], [-12.48, 6.01, 37.65], [-8.37, 7.5, 37.66], [-10.95, 8.3, 36.47], [-9.9, 5.22, 36.47], [-12.51, 3.68, 36.53], [-2.07, 5.22, 36.53], [-8.35, 7.52, 35.13], [-12.5, 6.0, 35.13], [-10.95, 3.68, 33.79], [-1.55, 3.68, 33.79], [-12.51, 8.3, 33.77], [-10.43, 6.76, 33.77], [-12.52, 5.99, 32.41], [-8.34, 7.53, 32.41], [-10.95, 8.3, 31.04], [-9.91, 5.22, 31.04], [-12.52, 3.68, 31.04], [-2.08, 5.22, 31.04], [-8.33, 7.53, 29.71], [-12.52, 5.99, 29.71], [-10.93, 3.66, 28.33], [-1.58, 3.65, 28.32], [-12.52, 8.3, 28.29], [-10.43, 6.77, 28.33], [-12.51, 6.02, 26.94], [-8.34, 7.56, 26.95], [-10.89, 8.23, 25.64], [-9.95, 5.26, 25.7], [-12.44, 3.67, 25.8], [-2.01, 5.18, 25.59], [-4.12, 9.1, 37.65], [-0.02, 1.33, 37.66], [-2.6, 2.13, 36.47], [-1.54, 8.31, 36.47], [-4.16, 6.76, 36.53], [-6.25, 8.3, 36.53], [-12.53, 1.35, 35.13], [-4.15, 9.08, 35.13], [-2.59, 6.77, 33.79], [-5.73, 6.76, 33.79], [-4.16, 2.13, 33.77], [-2.07, 0.59, 33.77], [-4.16, 9.07, 32.41], [-12.52, 1.36, 32.41], [-2.6, 2.14, 31.04], [-1.56, 8.3, 31.04], [-4.16, 6.76, 31.04], [-6.25, 8.3, 31.04], [0.01, 1.35, 29.68], [-4.15, 9.09, 29.65], [-2.61, 6.74, 28.27], [-5.72, 6.78, 28.27], [-4.16, 2.12, 28.2], [-2.08, 0.59, 28.25], [-4.18, 9.04, 26.78], [-12.5, 1.29, 26.85], [-2.48, 2.2, 25.52], [-1.57, 8.22, 25.66], [-4.16, 6.75, 25.43], [-6.32, 8.33, 25.58], [-8.3, 2.93, 37.65], [-4.19, 4.42, 37.66], [-6.78, 5.22, 36.47], [-5.72, 2.14, 36.47], [-8.33, 0.59, 36.53], [-10.43, 2.13, 36.53], [-4.18, 4.44, 35.13], [-8.32, 2.92, 35.13], [-6.77, 0.6, 33.79], [-9.91, 0.59, 33.79], [-8.34, 5.22, 33.77], [-6.25, 3.68, 33.77], [-8.34, 2.91, 32.41], [-4.16, 4.45, 32.41], [-6.77, 5.22, 31.04], [-5.73, 2.13, 31.04], [-8.34, 0.59, 31.04], [-10.43, 2.13, 31.04], [-4.17, 4.44, 29.65], [-8.33, 2.91, 29.68], [-6.76, 0.6, 28.28], [-9.92, 0.61, 28.28], [-8.34, 5.2, 28.31], [-6.24, 3.66, 28.26], [-8.36, 2.92, 26.83], [-4.16, 4.44, 26.77], [-6.79, 5.27, 25.73], [-5.85, 2.13, 25.52], [-8.42, 0.63, 25.74], [-10.52, 2.27, 25.28]], "largest_force_eV_per_A": 0.073}, "run_times": ["structure search with the learned potential PET-MAD and D3 (162 atoms): 242 s on 16 vCPUs (AMD EPYC).", "r²SCAN+rVV10 potentials and edges of a bulk crystal in our DFT code (4 atoms): 6 s on 16 vCPUs (AMD EPYC).", "HSE06 band edges of a bulk crystal in our DFT code (4 atoms): 20 s on 16 vCPUs (AMD EPYC).", "r²SCAN+rVV10 relaxation of a slab in our DFT code, 7 runs (72 to 162 atoms): 68 to 836 s each on 16 vCPUs (AMD EPYC, Intel Xeon).", "r²SCAN+rVV10 single point of a slab in our DFT code, 3 runs (162 atoms): 346 to 560 s each on 60 vCPUs (AMD EPYC, Intel Xeon).", "r²SCAN+rVV10 single point of a slab in our DFT code, 4 runs (72 to 90 atoms): 141 to 179 s each on 16 vCPUs (AMD EPYC)."]}